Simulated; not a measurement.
{"reaction": "Ru(CH3)Cp(CO)2 + SiH2Cl2 → RuCpCl(CO)2 + SiH2ClCH3", "what": "Exchange of ligands in the gas: CH3 on Ru changes places with Cl on the Si of SiH2Cl2.", "abbreviations": {"Cp": "cyclopentadienyl, C5H5"}, "about": "One reaction of two uncharged molecules in the gas. The first is a precursor for atomic layer or chemical vapour deposition, a fragment of one or the product of its earlier exchanges, and the other a co-reactant, etchant, by-product or radical that it may meet. Such reactions run where doses overlap, and are only analogues of those on a surface. The reaction was listed by rule, so the same pair may react faster in another way, and its molecules may never have been made. Each is taken as a monomer, though some, such as BH3 and many of Al's, dimerise. Formulas show which atoms are joined, and no multiple bonds.", "method": {"program": "PySCF 2.15.1, in Gaussian basis sets with density fitting. Elements beyond Kr have scalar-relativistic core potentials, and lighter ones no relativity.", "search": "The learned potential OrbMol-v2 searched each molecule's shapes, conformers and spins. It sought the path from random guesses with the bonds half made, and by drawing the free molecules together, and followed each saddle down on both sides. Isomers of one complex are taken to interconvert freely.", "structures": "The lowest few forms of each molecule and the lowest path's saddles were relaxed in ωB97X-D3(BJ), in def2-TZVP with def2-SVP on C and H. So were that path's intermediates, and the reactants' complex and the deepest one where the potential binds them by over 34 kJ/mol, in one whole spin. That functional also gave the harmonic vibrations (by finite differences), the dipoles, the Mayer bond orders and the Hirshfeld charges, whose free atoms are spherical, spin-restricted Hartree–Fock ones.", "energies": "Single points on those structures in def2-TZVPD, with no counterpoise correction. ωB97M-V is the main method, and each molecule has the spin that is lowest in it. Open shells are unrestricted, and so is a singlet saddle, pair's complex or molecule with a partly filled d shell, where ωB97X-D3(BJ) finds that lower. Those states were tested for stability only in that functional, from which the others start. The d⁰ molecules of Cr, Ru and Os were tested too, unless a doubt says otherwise, but are taken as open shells only where all four functionals prefer that by 8 kJ/mol or more, since exact exchange favours it. Other singlet molecules are restricted and untested. r²SCAN has no exact exchange, and usually puts barriers too low. Spin–orbit coupling is left out, but for the levels of free O, OH and halogen atoms, which are from separate first-order PBE0 runs in our DFT code.", "thermal_terms": "Ideal gases at 1 bar, of rigid rotors with unscaled harmonic vibrations, each in one conformer. The entropy of modes under about 100 cm⁻¹ is damped by Grimme's formula. All the methods share these terms.", "rates": "Transition-state theory from the free reactants over each saddle, with Eckart's tunnelling. That is in series with their meeting, as hard spheres 5 Å across, and with the products' parting, by detailed balance with such a meeting (or for a single product, with its falling apart at kT/h). They're forward rates, in the limit of high pressure, with any complex in a steady state. An error of 10 kJ/mol changes one eightfold at 300 °C. The shared entropies' error can be tenfold too, and isn't in the spread."}, "known_errors": ["Against measurements on small molecules, ωB97M-V missed three of our five marks. Its reaction enthalpies are off by 7 kJ/mol on average (8%) in 27 cases with no transition metal, which passed, and by 20 (24%) in 14 with one, which missed. Its 16 rates of abstraction are off threefold on average, which passed. Its 12 other rates are off twentyfold, and their changes between like cases by 106%, which missed. The worst are its only two of transition metals: Ti(NMe2)4 with NH3 is ten million times too slow, for no known reason, and Fe(CO)4 with H2, which changes spin, 20,000 times too fast. Its 20 activation energies are off by 7 kJ/mol (42%), which missed. In that order CCSD(T), which lacks that Ti case, is off by 6%, 16%, elevenfold, eightfold and 21%. Four more cases have no calculated rate. Nearly all the rates are of silanes and germanes, and none is of Mo, W, Ru, Rh or Ir, nor of an exchange between centres, a silylation, an addition to an oxo or a transfer of O.", "In 47 random cases with a rate, most of them small, a separate search from other random starts gave one over ten times higher in 1 (2%), by 300,000 times, and over ten times lower in 2.", "DFT refines only the potential's lowest saddle for a stage, unless that fails. "], "molecules": {"Ru(CH3)Cp(CO)2": {"spin": "singlet", "reacting_bonds": ["Ru–C 2.12 Å, order 0.94"], "charges_e": ["Ru +0.33"], "dipole_D": 3.07, "symmetry_number": 1}, "SiH2Cl2": {"spin": "singlet", "reacting_bonds": ["Si–Cl 2.04 Å, order 1.18"], "charges_e": ["Si +0.35"], "dipole_D": 1.23, "symmetry_number": 2}, "RuCpCl(CO)2": {"spin": "singlet", "reacting_bonds": ["Ru–Cl 2.37 Å, order 0.89"], "charges_e": ["Ru +0.33"], "dipole_D": 5.83, "symmetry_number": 1}, "SiH2ClCH3": {"spin": "singlet", "reacting_bonds": ["Si–C 1.86 Å, order 1.13"], "charges_e": ["Si +0.35"], "dipole_D": 1.95, "symmetry_number": 1}}, "reaction_enthalpy_at_298_K_kJ_mol": {"ωB97M-V": -15.8, "PW6B95-D3(BJ)": -13.5, "PBE0-D3(BJ)": -10.1, "r²SCAN-D4": -5.5, "range": "10.3 kJ/mol, 92% of their mean size", "signs": "agree"}, "of_which_zero_point_kJ_mol": -1.7, "reaction_entropy_at_298_K_J_mol_K": 9.9, "ωB97M-V_reaction_free_energy_at_1_bar_kJ_mol": {"100 °C": -19.3, "200 °C": -20.1, "300 °C": -20.8, "400 °C": -21.6}, "paths": [{"whole_spin": "singlet", "tries": 224, "path": "The lowest found. A lower one may exist.", "stages": [{"imaginary_mode_cm-1": "153i", "enthalpy_over_the_free_reactants_at_298_K_kJ_mol": {"ωB97M-V": 124.9, "PW6B95-D3(BJ)": 122.6, "PBE0-D3(BJ)": 131.8, "r²SCAN-D4": 137.4, "range": "14.8 kJ/mol, 11% of their mean size", "signs": "agree"}, "of_which_zero_point_kJ_mol": 0.3, "entropy_at_298_K_J_mol_K": -169.2, "parting": ["Ru–C 2.83 Å, order 0.17", "Si–Cl 2.67 Å, order 0.39"], "forming": ["Ru–Cl 3.11 Å, order 0.27", "Si–C 1.88 Å, order 1.04"], "charge_on_the_first_reactants_atoms_e": 0.53, "structure_Å": "Ru 0.00 0.00 0.00; C -2.40 1.05 -1.07; H -2.63 1.59 -2.00; H -2.10 1.81 -0.33; H -1.59 0.34 -1.34; C 1.34 -0.49 1.59; H 2.36 -0.83 1.45; C 0.18 -1.33 1.80; H 0.14 -2.41 1.72; C -0.93 -0.49 1.99; H -1.97 -0.82 2.05; C -0.49 0.89 1.97; H -1.12 1.76 2.13; C 0.92 0.88 1.78; H 1.57 1.75 1.72; C 0.45 -1.43 -1.22; O 0.83 -2.29 -1.86; C 0.83 1.31 -1.08; O 1.39 2.13 -1.64; Cl -5.21 1.79 -0.25; Si -3.90 0.10 -0.44; H -3.86 -0.29 0.98; H -4.65 -0.71 -1.39; Cl -2.29 -2.02 -0.58"}]}], "rates": {"°C": [100, 200, 300, 400], "log10_rate_constant_cm3_per_molecule_and_s": {"ωB97M-V": [-32.8, -29.1, -26.6, -24.8], "PW6B95-D3(BJ)": [-32.5, -28.8, -26.4, -24.6], "PBE0-D3(BJ)": [-33.8, -29.8, -27.2, -25.4], "r²SCAN-D4": [-34.6, -30.4, -27.7, -25.8], "range": [2.1, 1.6, 1.3, 1.2]}, "ωB97M-V_log10_chance_per_collision": [-23.3, -19.5, -17.1, -15.4], "ωB97M-V_limited_at_300_°C_by": "a saddle", "ωB97M-V_tunnelling_factor_at_the_highest_saddle": [1.0, 1.0, 1.0, 1.0]}, "doubts": ["Some of these results are doubtful; see the notes after them."], "notes_on_the_results": {"doubts": ["On the potential the singlet saddle's descent towards the reactants stops in a strained form, about 110 kJ/mol over them. The way between the two wasn't sought, so the barrier may be higher."]}, "run_times": ["search over shapes, conformers and spins, with the learned potential OrbMol-v2, 4 runs (5 to 19 atoms): 13 to 166 s each on 4 vCPUs (AMD EPYC, Intel Xeon).", "ωB97X-D3(BJ) relaxations and vibrations, and single points in four functionals, in PySCF, 2 runs (16 to 19 atoms): 2,860 to 3,258 s each on 8 vCPUs (AMD EPYC, Intel Xeon).", "ωB97X-D3(BJ) relaxations and vibrations, and single points in four functionals, in PySCF, 2 runs (5 to 8 atoms): 65 to 66 s each on 4 vCPUs (AMD EPYC).", "search for a reaction's path, with the learned potential OrbMol-v2, 2 runs (24 atoms): 1,819 to 1,962 s each on 16 vCPUs (AMD EPYC).", "ωB97X-D3(BJ) saddle search and vibrations, and single points in four functionals, in PySCF (24 atoms): 4,767 s on 16 vCPUs (AMD EPYC)."]}